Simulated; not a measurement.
{"formula": "BaCoSn", "space_group": "P4/nmm", "property": "plasma frequency and Fermi velocity", "method": {"name": "r²SCAN+rVV10", "program": "The DFT code and BoltzTraP2 26.3.1", "known_error": "In our tests on 28 metals, its plasma frequencies missed the measured ones by 13% in the median and were mostly too high, most of all in the magnets Fe and FeSn, at 1.7 and 2.6 times the measured."}, "notes": ["BoltzTraP2 interpolated the bands from 176 irreducible k-points. The sums over the Fermi surface are at 300 K, without spin–orbit coupling, averaged over magnetic domains. The plasma frequency is Drude's, unscreened. All electrons are taken to have one mean free path λ, which isn't calculated. Correlations that make electrons heavier are left out.", "These are the figures of the magnetic order that is given, and can change much with that order.", "The remaining notes are on the crystal's structure and ground state.", "r²SCAN+rVV10 can give a metal moments that are too large, or that the real one lacks, and can choose the wrong order."], "caution": "The crystal's structure or ground state is in some doubt; see the notes after the results.", "values": {"plasma_frequency_eV": 2.36, "rms_fermi_velocity_1e5_m_per_s": 2.97, "resistivity_times_mean_free_path_1e-16_ohm_m2": 27.9, "lowest_plasma_frequency_eV": 1.11, "highest_plasma_frequency_eV": 2.79, "resistivity_times_mean_free_path_along_best_axis_1e-16_ohm_m2": 20.3, "resistivity_times_mean_free_path_along_worst_axis_1e-16_ohm_m2": 107}, "structure": {"origin_choice": 2, "cell": {"a": 4.726, "c": 7.525}, "sites": [["Ba", "2c", 0.25, 0.25, 0.3215], ["Co", "2a", 0.75, 0.25, 0], ["Sn", "2c", 0.25, 0.25, 0.8357]], "relaxed_in": "r²SCAN+rVV10", "starting_structure": "a guess, made by putting other elements into a known structure and scaling its cell"}, "ground_state": {"method": "r²SCAN+rVV10", "program": "dft", "energy_above_hull_meV_per_atom": 304, "magnetic_order": "antiferromagnetic"}, "notes_on_the_results": {"notes": ["The plasma frequency is 2.79 eV in the ab plane and 1.11 along c, with a root mean square of 2.36. On their own k-mesh, these sums have 0.68 states per eV and atom at the Fermi level.", "The resistivity times λ is 20.3 × 10⁻¹⁶ Ω m² in the ab plane and 107 along c, with a harmonic mean of 27.9.", "The remaining notes are on the crystal's structure and ground state.", "The crystal's relaxation moved far from the starting structure.", "The crystal's strongest bonds, judged by their lengths, formed layers before its relaxation, and now form a three-dimensional network.", "In its magnetic order, a distortion strains the crystal by up to 0.5% and shifts atoms by up to 0.09 Å, which is averaged out in the structure that is given."]}, "run_times": {"this_property": ["r²SCAN+rVV10 single point with band energies, 3 runs (12 atoms, 256 k-points, spin-polarised): from 33 s (bands at 64 k-points) to 58 s (bands at 320 k-points) on 16 vCPUs (AMD EPYC), summing to 2.3 min.", "BoltzTraP2, band interpolation and Boltzmann transport, 2 runs (12 atoms): 4 s (10 bands, 64 irreducible k-points) and 4 s (12 bands, 176 irreducible k-points) on 4 vCPUs (AMD EPYC).", "Together these used 37 vCPU-minutes."]}}